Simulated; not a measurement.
{"formula": "CsAgThSe3", "space_group": "Cmcm", "property": "band gap", "method": {"name": "HSE06, without phonons or spin–orbit coupling, but for the values that name the coupling", "program": "dft", "known_error": "In our tests on 80 compounds of Cu or Ag, HSE06 missed the measured gap by 0.35 eV on average, and was usually too narrow."}, "notes": ["The change that spin–orbit coupling makes to the gap is from HSE06 made self-consistent with it.", "Coordinates of k are in the reciprocal axes of the conventional cell."], "values": {"band_gap_eV": 2.78, "gap_type": "indirect", "valence_top_at": "Γ", "conduction_bottom_at": "zone-boundary point k = (0, 1, 0)", "least_direct_gap_eV": 2.84, "least_direct_gap_at": "zone-boundary point k = (0, 1, 0)", "band_gap_with_spin_orbit_eV": 2.73, "least_direct_gap_with_spin_orbit_eV": 2.8}, "structure": {"cell": {"a": 4.327, "b": 15.587, "c": 11.078}, "sites": [["Cs", "4c", 0, 0.2554, 0.25], ["Ag", "4c", 0, 0.54, 0.25], ["Th", "4a", 0, 0, 0], ["Se", "4c", 0, 0.9387, 0.25], ["Se", "8f", 0, 0.3767, 0.5443]], "relaxed_in": "r²SCAN+rVV10", "starting_structure": "a guess, made by putting other elements into another crystal's structure, and relaxing or resizing it with learned potentials"}, "ground_state": {"method": "r²SCAN+rVV10", "program": "dft", "energy_above_hull_meV_per_atom": 0, "band_gap_eV": 2.38, "band_gap_with_spin_orbit_eV": 2.34, "magnetic_order": "none"}, "run_times": {"this_property": ["HSE06 single point with band energies (12 atoms, 24 k-points, bands at 4 k-points): 30 s on 16 vCPUs (Intel Xeon).", "HSE06 single point (12 atoms, 12 k-points): 9 s on 16 vCPUs (AMD EPYC).", "HSE06+SOC single point (12 atoms, 12 k-points): 48 s on 16 vCPUs (AMD EPYC).", "Together these used 23 vCPU-minutes."]}}